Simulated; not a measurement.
{"reaction": "Ru(C2H5)Cp(CO) + H2O → RuH(C2H5)Cp(OH)(CO)", "what": "Oxidative addition in the gas: the metal inserts into the O–H bond of H2O.", "abbreviations": {"Cp": "cyclopentadienyl, C5H5"}, "about": "One reaction of two uncharged molecules in the gas. The first is a precursor for atomic layer or chemical vapour deposition, a fragment of one or the product of its earlier exchanges, and the other a co-reactant, etchant, by-product or radical that it may meet. Such reactions run where doses overlap, and are only analogues of those on a surface. The reaction was listed by rule, so the same pair may react faster in another way, and its molecules may never have been made. Each is taken as a monomer, though some, such as BH3 and many of Al's, dimerise. Formulas show which atoms are joined, and no multiple bonds.", "method": {"program": "PySCF 2.15.1, in Gaussian basis sets with density fitting. Elements beyond Kr have scalar-relativistic core potentials, and lighter ones no relativity.", "search": "The learned potential OrbMol-v2 searched each molecule's shapes, conformers and spins. It sought the path from random guesses with the bonds half made, and by drawing the free molecules together, and followed each saddle down on both sides. Isomers of one complex are taken to interconvert freely.", "structures": "The lowest few forms of each molecule and the lowest path's saddles were relaxed in ωB97X-D3(BJ), in def2-TZVP with def2-SVP on C and H. So were that path's intermediates, and the reactants' complex and the deepest one where the potential binds them by over 34 kJ/mol, in one whole spin. That functional also gave the harmonic vibrations (by finite differences), the dipoles, the Mayer bond orders and the Hirshfeld charges, whose free atoms are spherical, spin-restricted Hartree–Fock ones.", "energies": "Single points on those structures in def2-TZVPD, with no counterpoise correction. ωB97M-V is the main method, and each molecule has the spin that is lowest in it. Open shells are unrestricted, and so is a singlet saddle, pair's complex or molecule with a partly filled d shell, where ωB97X-D3(BJ) finds that lower. Those states were tested for stability only in that functional, from which the others start. The d⁰ molecules of Cr, Ru and Os were tested too, unless a doubt says otherwise, but are taken as open shells only where all four functionals prefer that by 8 kJ/mol or more, since exact exchange favours it. Other singlet molecules are restricted and untested. r²SCAN has no exact exchange, and usually puts barriers too low. Spin–orbit coupling is left out, but for the levels of free O, OH and halogen atoms, which are from separate first-order PBE0 runs in our DFT code.", "thermal_terms": "Ideal gases at 1 bar, of rigid rotors with unscaled harmonic vibrations, each in one conformer. The entropy of modes under about 100 cm⁻¹ is damped by Grimme's formula. All the methods share these terms.", "rates": "Transition-state theory from the free reactants over each saddle, with Eckart's tunnelling. That is in series with their meeting, as hard spheres 5 Å across, and with the products' parting, by detailed balance with such a meeting (or for a single product, with its falling apart at kT/h). They're forward rates, in the limit of high pressure, with any complex in a steady state. An error of 10 kJ/mol changes one eightfold at 300 °C. The shared entropies' error can be tenfold too, and isn't in the spread."}, "known_errors": ["Against measurements on small molecules, ωB97M-V missed three of our five marks. Its reaction enthalpies are off by 7 kJ/mol on average (8%) in 27 cases with no transition metal, which passed, and by 20 (24%) in 14 with one, which missed. Its 16 rates of abstraction are off threefold on average, which passed. Its 12 other rates are off twentyfold, and their changes between like cases by 106%, which missed. The worst are its only two of transition metals: Ti(NMe2)4 with NH3 is ten million times too slow, for no known reason, and Fe(CO)4 with H2, which changes spin, 20,000 times too fast. Its 20 activation energies are off by 7 kJ/mol (42%), which missed. In that order CCSD(T), which lacks that Ti case, is off by 6%, 16%, elevenfold, eightfold and 21%. Four more cases have no calculated rate. Nearly all the rates are of silanes and germanes, and none is of Mo, W, Ru, Rh or Ir, nor of an exchange between centres, a silylation, an addition to an oxo or a transfer of O.", "In 47 random cases with a rate, most of them small, a separate search from other random starts gave one over ten times higher in 1 (2%), by 300,000 times, and over ten times lower in 2.", "DFT refines only the potential's lowest saddle for a stage, unless that fails. "], "molecules": {"Ru(C2H5)Cp(CO)": {"spin": "singlet", "charges_e": ["Ru +0.29"], "dipole_D": 2.5, "symmetry_number": 1}, "H2O": {"spin": "singlet", "reacting_bonds": ["O–H 0.96 Å, order 1.00"], "dipole_D": 2.05, "symmetry_number": 2}, "RuH(C2H5)Cp(OH)(CO)": {"spin": "singlet", "reacting_bonds": ["Ru–O 2.02 Å, order 0.83", "Ru–H 1.56 Å, order 0.78"], "charges_e": ["Ru +0.42"], "dipole_D": 3.86, "symmetry_number": 1}}, "the_parted_bond_in_the_product": "O–H 3.31 Å, order 0.00", "reaction_enthalpy_at_298_K_kJ_mol": {"ωB97M-V": 70.9, "PW6B95-D3(BJ)": 76.4, "PBE0-D3(BJ)": 72.8, "r²SCAN-D4": 44.9, "range": "31.5 kJ/mol, 48% of their mean size", "signs": "agree"}, "of_which_zero_point_kJ_mol": 7.7, "reaction_entropy_at_298_K_J_mol_K": -148.0, "ωB97M-V_reaction_free_energy_at_1_bar_kJ_mol": {"100 °C": 126.4, "200 °C": 141.4, "300 °C": 156.2, "400 °C": 170.9}, "paths": [{"whole_spin": "singlet", "tries": 276, "path": "The lowest found. A lower one may exist.", "stages": [{"saddle_between": "the reactants' complex and the product, by descents on the potential, whose saddle is like this one", "imaginary_mode_cm-1": "957i", "enthalpy_over_the_free_reactants_at_298_K_kJ_mol": {"ωB97M-V": 104.6, "PW6B95-D3(BJ)": 105.7, "PBE0-D3(BJ)": 99.0, "r²SCAN-D4": 71.5, "range": "34.2 kJ/mol, 36% of their mean size", "signs": "agree"}, "of_which_zero_point_kJ_mol": 1.7, "entropy_at_298_K_J_mol_K": -148.7, "parting": ["O–H 1.53 Å, order 0.21"], "forming": ["Ru–O 2.11 Å, order 0.62", "Ru–H 1.58 Å, order 0.66"], "charge_on_the_first_reactants_atoms_e": 0.19, "structure_Å": "Ru 0.00 0.00 0.00; C 0.12 0.93 -1.91; H 0.46 1.97 -1.78; H -0.89 0.98 -2.34; C 1.08 0.20 -2.85; H 1.26 0.79 -3.77; H 2.05 0.03 -2.36; H 0.70 -0.78 -3.17; C -1.30 -1.35 1.14; H -1.80 -1.04 2.06; C -1.82 -1.23 -0.19; H -2.80 -0.82 -0.46; C -0.88 -1.81 -1.08; H -0.97 -1.87 -2.16; C 0.24 -2.25 -0.33; H 1.15 -2.69 -0.73; C -0.02 -1.98 1.06; H 0.64 -2.22 1.89; C -0.69 1.63 0.52; O -1.15 2.63 0.84; O 2.06 0.44 0.03; H 2.16 1.38 -0.19; H 1.02 0.37 1.15"}]}], "rates": {"°C": [100, 200, 300, 400], "log10_rate_constant_cm3_per_molecule_and_s": {"ωB97M-V": [-28.6, -25.4, -23.2, -21.7], "PW6B95-D3(BJ)": [-28.7, -25.5, -23.3, -21.8], "PBE0-D3(BJ)": [-27.8, -24.8, -22.7, -21.3], "r²SCAN-D4": [-23.9, -21.7, -20.2, -19.1], "range": [4.8, 3.8, 3.1, 2.7]}, "ωB97M-V_log10_chance_per_collision": [-19.3, -16.2, -14.1, -12.6], "ωB97M-V_limited_at_300_°C_by": "a saddle", "ωB97M-V_tunnelling_factor_at_the_highest_saddle": [1.9, 1.5, 1.3, 1.2]}, "doubts": ["A single product has to lose its energy in collisions, so at a reactor's low pressure the rate can be far lower, or the product may fall apart in another way.", "Some of these results are doubtful; see the notes after them."], "notes_on_the_results": {"doubts": ["In ωB97X-D3(BJ) RuH(C2H5)Cp(OH)(CO) has a singlet form at least 83 kJ/mol lower, in which a new C–H bond has formed and a ligand has left the Ru, so it may not last.", "The product's values are for its lowest isomer, whose new ligands are 134° apart. The path may end in a higher isomer that has them side by side, and no way between the two was sought."]}, "run_times": ["search over shapes, conformers and spins, with the learned potential OrbMol-v2, 3 runs (3 to 23 atoms): 13 to 361 s each on 4 vCPUs (AMD EPYC, Intel Xeon).", "ωB97X-D3(BJ) relaxations and vibrations, and single points in four functionals, in PySCF, 2 runs (20 to 23 atoms): 1,433 to 4,451 s each on 8 vCPUs (AMD EPYC).", "ωB97X-D3(BJ) relaxations and vibrations, and single points in four functionals, in PySCF (3 atoms): 18 s on 4 vCPUs (AMD EPYC).", "search for a reaction's path, with the learned potential OrbMol-v2, 3 runs (23 atoms): 578 to 1,140 s each on 16 vCPUs (AMD EPYC, Intel Xeon).", "ωB97X-D3(BJ) saddle search and vibrations, and single points in four functionals, in PySCF (23 atoms): 2,429 s on 8 vCPUs (Intel Xeon)."]}